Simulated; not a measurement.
{"material": "I-42d CaGeN₂(110) on R-3c Al₂O₃(11-23)", "family": "junctions of semiconductors and insulators", "design": {"substrate": "Al2O3", "film": "CaGeN2", "fit": 1}, "method": "One abrupt interface between two stoichiometric slabs in vacuum, at 0 K, with the film strained to the substrate. Indices are on the axes of each space group's standard setting. Each crystal was relaxed beforehand in r²SCAN+rVV10 in VASP. The learned potential PET-MAD ranked its faces and endings, and with D3 chose the arrangement, and but for magnetic metals and some other magnets set the film's thinning and inner displacements and each slab's far face, which DFT holds as they are. r²SCAN+rVV10 in our DFT code (PAW, 480 eV, dipole correction) relaxed up to 6 Å on each side of the interface, and the same atoms of each slab alone, for up to three pairs of endings. The values are those of the pair with the highest work of separation less the cost of its two cuts, which is the potential's less what the bare slabs gain in DFT. Band edges are those of the unstrained bulk crystals in HSE06, plus any spin–orbit shift from r²SCAN in VASP, lined up by the atoms' potentials in each slab's middle, and followed to the interface along any field there.", "check_against_measurements": {"summary": "The valence offsets were compared with published measurements on 103 pairs, whatever face was measured, and the conduction offsets on 40, many of them derived from measured gaps. They were 0.91 and 0.93 eV off (root mean square). Half of the valence offsets were within 0.38 eV, but 19 missed by over 1 eV, and the worst by 3.9 eV. Sorted afterwards, those with a face that is said to be made neutral by a partly filled plane, or with a warning of a field, did no better than predicting no change, and those with a gap of over 6 eV were about 1.2 eV off. The work and the dipole are unchecked. About a fifth of the library was added after this comparison: most of its magnets, ordered alloys and semimetals, every crystal of over 24 atoms, and those with Pr, Nd or a noble gas.", "properties": {"valence offset": {"bar": "missed, with a mean error in a change of 0.92 eV, against a bar of 0.35 and 1.76 for predicting no change", "least_change_taken_as_resolved": "0.95 eV"}, "conduction offset": {"bar": "missed, with a mean error in a change of 0.70 eV, against a bar of 0.35 and 1.42 for predicting no change", "least_change_taken_as_resolved": "0.95 eV"}}}, "known_limit": "Our DFT code often warns that a k-mesh, which is shifted off Γ, lacks the crystal's symmetry. For 107 bulk crystals with that warning, the HSE06 gaps were within 0.1 eV of VASP's. Its effect on the slabs is untested.", "warnings": ["Nothing tests how far the two crystals would react in time, or whether this interface could be grown. Other faces, endings or oxygen contents can give very different values."], "caution": "Some of these results are doubtful; see the notes after them.", "substrate": {"formula": "Al2O3", "space_group": "R-3c", "lattice_lengths_A": [4.749, 4.749, 12.952], "face": "(11-23)", "cells_in_the_ending": 1, "outer_planes_before_relaxing": "Al, AlO₃ at 0.8 Å, AlO₃ at 1.1 Å, Al₂ at 2.0 Å (the cut goes through a plane of Al₂, and leaves it partly filled, with Al)", "on_the_relaxed_bare_face": "each element's outermost atom lies at a depth of 0.0 Å for O and 0.0 Å for Al", "hse06_gap_eV": 8.2, "r2scan_rvv10_gap_without_spin_orbit_coupling_eV": 7.18, "spin_orbit_coupling_included": false, "bare_ionisation_energy_eV": 7.59, "bare_electron_affinity_eV": -0.61}, "film": {"formula": "CaGeN2", "space_group": "I-42d", "lattice_lengths_A": [5.435, 5.435, 7.067], "face": "(110)", "cells_in_the_ending": 1, "outer_planes_before_relaxing": "N, CaGe at 0.3 Å, N at 0.6 Å, N at 1.9 Å", "on_the_relaxed_bare_face": "each element's outermost atom lies at a depth of 0.0 Å for N, 0.1 Å for Ca and 0.6 Å for Ge", "note": "The lattice lengths are the unstrained crystal's, and the bare levels the strained film's.", "hse06_gap_eV": 4.01, "r2scan_rvv10_gap_without_spin_orbit_coupling_eV": 3.28, "spin_orbit_coupling_included": true, "bare_ionisation_energy_eV": 5.01, "bare_electron_affinity_eV": 1.0}, "fit": "3 cells of CaGeN₂(110) on 2 of Al₂O₃(11-23), with [1-11] along [01-1-1], in 81.1 Å² and 280 atoms; the film is strained by +2.4% and −2.8% in the plane and +0.9% along its normal", "values": {"valence_offset_eV": 1.85, "conduction_offset_eV": -2.34, "work_of_separation_J_per_m2": 2.01, "shortest_distance_across_A": 1.81, "interface_dipole_eV": -0.74, "alignment": "straddling (type I), with the lower conduction edge in CaGeN₂ and the higher valence edge in CaGeN₂"}, "standard_errors": {}, "definitions": {"valence_offset_eV": "The film's valence edge less the substrate's.", "conduction_offset_eV": "The film's conduction edge less the substrate's.", "work_of_separation_J_per_m2": "The energy to part the interface into two relaxed slabs, with the film still strained.", "shortest_distance_across_A": "The shortest distance between an atom of the substrate and one of the film.", "interface_dipole_eV": "How far joining raises the film's levels against the substrate's, from where a common vacuum level puts them."}, "search": ["the learned potential PET-MAD, with D3's dispersion, relaxed 32 placings, and has a work of separation of 2.01 J/m² for this one", "Al₂O₃ ends, before relaxing and in one cell of its face, in Al, AlO₃ at 0.8 Å, AlO₃ at 1.1 Å, Al₂ at 2.0 Å (the cut goes through a plane of Al₂, and leaves it partly filled, with Al)", "CaGeN₂ ends, before relaxing and in one cell of its face, in N, CaGe at 0.3 Å, N at 0.6 Å, N at 1.9 Å"], "other_endings": [], "bonding": "shortest distance across 1.81 Å (N–Al, the film's atom first); contacts within 1.17 times their covalent radii and 0.7 Å of both atoms' shortest: N–Al 4.9 per nm² at 1.81–1.98 Å, Ge–O 1.2 per nm² at 1.89 Å, Ca–O 7.4 per nm² at 2.19–2.57 Å, Ca–Al 1.2 per nm² at 3.10 Å", "structure": {"cell_A": [[5.115, 0.0, 0.0], [-0.705, 15.849, 0.0], [0.0, 0.0, 50.4]], "symbols": "Al O Al O O Al O O O Al Al O O O Al Al O O O Al Al O O O Al Al O O O Al Al O O O Al Al O O O Al Al O O O Al Al O O O Al Al O Al O O Al O O O Al Al O O O Al Al O O O Al Al O O O Al Al O O O Al Al O Al O O Al O O O Al Al O O O Al Al O O O Al Al O O O Al Al O O O Al Al O O O Al Al O O O Al Al O O O Al Al O O O Al Al O Al O O Al O O O Al Al O O O Al Al O O O Al Al O O O Al Al O O O Al N Ca Ge N N Ca Ge N N Ca Ge N N Ca Ge N N Ca Ge N N Ca Ge N N Ca Ge N N Ca Ge N N Ca Ge N N Ca Ge N N Ca Ge N N Ca Ge N N Ca Ge N N Ca Ge N N Ca Ge N N Ca Ge N N Ca Ge N N Ca Ge N N Ca Ge N N Ca Ge N N Ca Ge N N Ca Ge N N Ca Ge N N Ca Ge N N Ca Ge N N Ca Ge N N Ca Ge N N Ca Ge N N Ca Ge N N Ca Ge N", "substrate_atoms": 160, "positions_from_the_learned_potential_A": [[4.42, 0.34, 7.68], [2.74, 0.62, 7.69], [2.48, 4.96, 8.03], [3.43, 3.36, 7.85], [4.1, 5.74, 7.87], [2.05, 2.3, 8.17], [1.08, 3.88, 7.96], [0.41, 1.46, 8.19], [1.6, 6.6, 8.1], [4.78, 6.99, 8.89], [4.71, 4.22, 8.86], [2.78, 4.92, 9.86], [3.49, 7.65, 9.99], [2.01, 2.16, 10.01], [0.25, 1.39, 10.05], [2.02, 6.52, 10.24], [3.9, 0.23, 10.12], [0.28, 5.72, 10.16], [4.57, 3.01, 10.33], [2.79, 3.53, 11.0], [2.47, 0.74, 11.23], [0.64, 1.24, 11.89], [1.32, 4.02, 12.05], [2.0, 6.44, 12.05], [0.21, 5.63, 12.05], [-0.12, 2.88, 12.29], [3.88, 4.5, 12.29], [3.21, 2.07, 12.29], [4.56, 7.27, 12.46], [2.77, 7.77, 13.09], [2.44, 5.01, 13.33], [0.65, 5.51, 13.96], [4.23, 0.36, 14.13], [4.91, 2.79, 14.13], [3.12, 1.98, 14.13], [-0.12, 7.15, 14.37], [1.68, 0.84, 14.37], [3.21, 6.34, 14.37], [2.35, 3.61, 14.54], [0.56, 4.11, 15.17], [0.23, 1.36, 15.41], [3.56, 1.86, 16.04], [4.23, 4.63, 16.21], [-0.21, 7.06, 16.21], [3.12, 6.25, 16.21], [2.79, 3.49, 16.45], [1.68, 5.11, 16.45], [1.0, 2.68, 16.45], [2.35, 7.88, 16.62], [3.47, 0.46, 17.26], [0.23, 5.63, 17.49], [3.56, 6.12, 18.13], [0.91, 2.59, 18.3], [2.03, 0.97, 18.29], [2.7, 3.4, 18.29], [2.81, 7.78, 18.52], [4.58, 1.46, 18.54], [1.03, 6.94, 18.5], [0.16, 4.21, 18.69], [3.48, 4.72, 19.33], [3.11, 1.95, 19.6], [1.33, 2.46, 20.27], [2.07, 5.23, 20.38], [2.76, 7.68, 20.37], [1.01, 6.84, 20.32], [0.6, 4.13, 20.58], [4.65, 5.73, 20.55], [3.91, 3.28, 20.59], [2.97, 0.6, 20.83], [1.01, 1.06, 21.44], [3.32, 6.33, 21.64], [1.47, 6.73, 22.3], [4.76, 1.49, 22.53], [0.49, 4.04, 22.41], [3.98, 3.16, 22.41], [3.18, 0.43, 22.87], [2.53, 2.36, 23.17], [4.07, 7.58, 22.65], [3.27, 4.86, 22.84], [1.56, 5.16, 23.17], [1.51, 8.26, 7.68], [-0.17, 8.54, 7.69], [-0.43, 12.88, 8.03], [0.52, 11.28, 7.85], [1.19, 13.66, 7.87], [4.25, 10.22, 8.17], [3.28, 11.81, 7.96], [2.61, 9.39, 8.19], [3.8, 14.53, 8.1], [1.87, 14.92, 8.89], [1.8, 12.15, 8.86], [-0.13, 12.84, 9.86], [0.58, 15.57, 9.99], [4.21, 10.09, 10.01], [2.46, 9.31, 10.05], [4.23, 14.44, 10.24], [0.99, 8.16, 10.12], [2.49, 13.64, 10.16], [1.66, 10.93, 10.33], [-0.12, 11.45, 11.0], [4.67, 8.66, 11.23], [2.84, 9.16, 11.89], [3.53, 11.94, 12.05], [4.2, 14.37, 12.05], [2.41, 13.56, 12.05], [2.09, 10.8, 12.29], [0.97, 12.42, 12.29], [0.3, 9.99, 12.29], [1.65, 15.19, 12.46], [-0.14, 15.69, 13.09], [-0.47, 12.94, 13.33], [2.85, 13.44, 13.96], [1.32, 8.29, 14.13], [2.0, 10.71, 14.13], [0.21, 9.9, 14.13], [2.09, 15.07, 14.37], [3.88, 8.77, 14.37], [0.3, 14.26, 14.37], [4.56, 11.54, 14.54], [2.77, 12.04, 15.17], [2.44, 9.28, 15.41], [0.65, 9.78, 16.04], [1.32, 12.55, 16.21], [2.0, 14.98, 16.21], [0.21, 14.17, 16.21], [-0.12, 11.42, 16.45], [3.88, 13.03, 16.45], [3.21, 10.61, 16.45], [-0.56, 15.81, 16.62], [0.56, 8.38, 17.26], [2.44, 13.55, 17.49], [0.65, 14.05, 18.13], [3.12, 10.52, 18.3], [4.23, 8.9, 18.29], [-0.21, 11.33, 18.29], [-0.13, 15.68, 18.51], [1.68, 9.39, 18.51], [3.19, 14.89, 18.52], [2.37, 12.16, 18.7], [0.57, 12.64, 19.36], [0.26, 9.92, 19.59], [3.59, 10.39, 20.24], [4.22, 13.21, 20.42], [-0.32, 15.59, 20.36], [3.07, 14.83, 20.36], [2.79, 12.02, 20.65], [1.68, 13.69, 20.59], [1.05, 11.23, 20.64], [0.24, 8.46, 20.68], [3.49, 9.05, 21.52], [0.28, 14.17, 21.63], [3.47, 14.68, 22.61], [2.08, 9.39, 22.61], [2.75, 11.96, 22.48], [1.11, 11.09, 22.71], [0.6, 8.37, 22.47], [-0.35, 9.94, 22.67], [0.83, 15.58, 22.6], [0.26, 12.81, 22.83], [3.71, 13.08, 23.39], [4.37, 5.66, 42.72], [1.62, 10.33, 42.62], [4.02, 7.26, 42.1], [2.41, 8.1, 42.03], [-0.17, 7.91, 40.69], [4.02, 10.04, 40.5], [1.61, 7.53, 40.44], [2.08, 5.74, 40.2], [1.99, 8.38, 38.83], [4.19, 7.49, 38.5], [1.48, 10.16, 38.56], [-0.07, 5.29, 38.24], [2.49, 5.3, 36.92], [1.65, 7.55, 36.61], [4.04, 10.16, 36.61], [4.52, 8.37, 36.3], [4.64, 5.73, 34.98], [1.53, 10.19, 34.67], [4.16, 7.52, 34.67], [2.38, 7.95, 34.36], [-0.18, 7.95, 33.04], [4.09, 10.19, 32.73], [1.6, 7.52, 32.73], [2.08, 5.73, 32.42], [1.97, 8.37, 31.1], [4.2, 7.55, 30.8], [1.48, 10.16, 30.79], [-0.06, 5.3, 30.49], [2.5, 5.26, 29.15], [1.62, 7.5, 28.91], [3.97, 10.19, 28.85], [4.53, 8.43, 28.59], [4.66, 5.8, 27.26], [1.21, 10.04, 26.85], [4.14, 7.55, 27.03], [2.39, 7.95, 26.7], [-0.14, 8.16, 25.48], [3.57, 9.84, 24.51], [1.35, 7.2, 25.48], [1.55, 5.54, 24.93], [4.6, 0.38, 42.72], [1.85, 5.05, 42.62], [4.26, 1.98, 42.1], [2.64, 2.82, 42.03], [0.07, 2.62, 40.69], [4.26, 4.76, 40.5], [1.84, 2.25, 40.44], [2.32, 0.45, 40.2], [2.22, 3.1, 38.83], [4.42, 2.21, 38.5], [1.71, 4.88, 38.56], [0.17, 0.0, 38.24], [2.73, 0.02, 36.92], [1.88, 2.27, 36.61], [4.27, 4.87, 36.61], [4.76, 3.09, 36.3], [4.88, 0.45, 34.98], [1.76, 4.91, 34.67], [4.39, 2.23, 34.67], [2.61, 2.66, 34.36], [0.05, 2.66, 33.04], [4.32, 4.91, 32.73], [1.83, 2.23, 32.73], [2.32, 0.45, 32.42], [2.2, 3.09, 31.1], [4.44, 2.27, 30.8], [1.72, 4.87, 30.79], [0.17, 0.02, 30.49], [2.8, 0.1, 29.2], [2.0, 2.24, 28.85], [4.28, 4.87, 28.86], [4.94, 3.13, 28.53], [0.02, 0.43, 27.27], [1.55, 4.57, 27.04], [4.68, 2.19, 26.89], [3.0, 2.84, 26.49], [0.45, 2.64, 25.32], [4.18, 4.79, 25.05], [2.21, 2.07, 25.01], [2.85, 0.37, 24.8], [4.13, 10.94, 42.72], [1.38, 15.61, 42.62], [3.79, 12.54, 42.1], [2.17, 13.39, 42.03], [-0.4, 13.19, 40.69], [3.79, 15.32, 40.5], [1.37, 12.81, 40.44], [1.85, 11.02, 40.2], [1.76, 13.66, 38.83], [3.95, 12.77, 38.5], [1.24, 15.44, 38.56], [-0.3, 10.57, 38.24], [2.26, 10.59, 36.92], [1.41, 12.84, 36.61], [3.8, 15.44, 36.61], [4.29, 13.66, 36.3], [4.41, 11.02, 34.98], [1.29, 15.48, 34.67], [3.92, 12.8, 34.67], [2.14, 13.23, 34.36], [-0.42, 13.23, 33.04], [3.85, 15.48, 32.73], [1.36, 12.8, 32.73], [1.85, 11.02, 32.42], [1.73, 13.66, 31.1], [3.97, 12.83, 30.8], [1.25, 15.44, 30.79], [-0.3, 10.59, 30.49], [2.19, 10.55, 29.14], [1.24, 12.73, 28.91], [3.86, 15.44, 28.85], [4.06, 13.61, 28.53], [4.23, 11.04, 27.18], [1.67, 15.48, 26.89], [3.61, 12.77, 26.93], [1.8, 13.14, 26.72], [4.31, 13.29, 25.23], [0.19, 0.02, 24.59], [0.87, 12.53, 25.3], [1.37, 11.0, 24.67]], "relaxed_positions_A": [[4.42, 0.34, 7.68], [2.74, 0.62, 7.69], [2.48, 4.96, 8.03], [3.43, 3.36, 7.85], [4.1, 5.74, 7.87], [2.05, 2.3, 8.17], [1.08, 3.88, 7.96], [0.41, 1.46, 8.19], [1.6, 6.6, 8.1], [4.78, 6.99, 8.89], [4.71, 4.22, 8.86], [2.78, 4.92, 9.86], [3.49, 7.65, 9.99], [2.01, 2.16, 10.01], [0.25, 1.39, 10.05], [2.02, 6.52, 10.24], [3.9, 0.23, 10.12], [0.28, 5.72, 10.16], [4.57, 3.01, 10.33], [2.79, 3.53, 11.0], [2.47, 0.74, 11.23], [0.64, 1.24, 11.89], [1.32, 4.02, 12.05], [2.0, 6.44, 12.05], [0.21, 5.63, 12.05], [-0.12, 2.88, 12.29], [3.88, 4.5, 12.29], [3.21, 2.07, 12.29], [4.56, 7.27, 12.46], [2.77, 7.77, 13.09], [2.44, 5.01, 13.33], [0.65, 5.51, 13.96], [4.23, 0.36, 14.13], [4.91, 2.79, 14.13], [3.12, 1.98, 14.13], [-0.12, 7.15, 14.37], [1.68, 0.84, 14.37], [3.21, 6.34, 14.37], [2.35, 3.61, 14.54], [0.56, 4.11, 15.17], [0.23, 1.36, 15.41], [3.56, 1.86, 16.04], [4.23, 4.63, 16.21], [-0.21, 7.06, 16.21], [3.12, 6.25, 16.21], [2.79, 3.49, 16.45], [1.68, 5.11, 16.45], [1.0, 2.68, 16.45], [2.35, 7.88, 16.62], [3.47, 0.46, 17.26], [0.23, 5.63, 17.49], [3.56, 6.12, 18.13], [0.91, 2.59, 18.3], [2.03, 0.97, 18.29], [2.7, 3.4, 18.29], [2.82, 7.78, 18.52], [4.58, 1.46, 18.54], [1.03, 6.94, 18.5], [0.16, 4.22, 18.69], [3.48, 4.72, 19.33], [3.12, 1.95, 19.6], [1.33, 2.46, 20.27], [2.07, 5.23, 20.38], [2.76, 7.68, 20.37], [1.01, 6.84, 20.32], [0.6, 4.13, 20.58], [4.65, 5.73, 20.55], [3.91, 3.28, 20.59], [2.97, 0.6, 20.84], [1.01, 1.05, 21.43], [3.32, 6.33, 21.64], [1.46, 6.73, 22.3], [4.76, 1.49, 22.54], [0.49, 4.03, 22.41], [3.99, 3.16, 22.4], [3.19, 0.43, 22.86], [2.54, 2.36, 23.18], [4.07, 7.59, 22.65], [3.27, 4.86, 22.84], [1.56, 5.16, 23.17], [1.51, 8.26, 7.68], [-0.17, 8.54, 7.69], [-0.43, 12.88, 8.03], [0.52, 11.28, 7.85], [1.19, 13.66, 7.87], [4.25, 10.22, 8.17], [3.28, 11.81, 7.96], [2.61, 9.39, 8.19], [3.8, 14.53, 8.1], [1.87, 14.92, 8.89], [1.8, 12.15, 8.86], [-0.13, 12.84, 9.86], [0.58, 15.57, 9.99], [4.21, 10.09, 10.01], [2.46, 9.31, 10.05], [4.23, 14.44, 10.24], [0.99, 8.16, 10.12], [2.49, 13.64, 10.16], [1.66, 10.93, 10.33], [-0.12, 11.45, 11.0], [4.67, 8.66, 11.23], [2.84, 9.16, 11.89], [3.53, 11.94, 12.05], [4.2, 14.37, 12.05], [2.41, 13.56, 12.05], [2.09, 10.8, 12.29], [0.97, 12.42, 12.29], [0.3, 9.99, 12.29], [1.65, 15.19, 12.46], [-0.14, 15.69, 13.09], [-0.47, 12.94, 13.33], [2.85, 13.44, 13.96], [1.32, 8.29, 14.13], [2.0, 10.71, 14.13], [0.21, 9.9, 14.13], [2.09, 15.07, 14.37], [3.88, 8.77, 14.37], [0.3, 14.26, 14.37], [4.56, 11.54, 14.54], [2.77, 12.04, 15.17], [2.44, 9.28, 15.41], [0.65, 9.78, 16.04], [1.32, 12.55, 16.21], [2.0, 14.98, 16.21], [0.21, 14.17, 16.21], [-0.12, 11.42, 16.45], [3.88, 13.03, 16.45], [3.21, 10.61, 16.45], [-0.56, 15.81, 16.62], [0.56, 8.38, 17.26], [2.44, 13.55, 17.49], [0.65, 14.05, 18.13], [3.12, 10.52, 18.3], [4.23, 8.9, 18.29], [-0.21, 11.33, 18.29], [-0.13, 15.68, 18.52], [1.68, 9.39, 18.52], [3.19, 14.89, 18.52], [2.37, 12.16, 18.7], [0.57, 12.64, 19.36], [0.26, 9.92, 19.59], [3.59, 10.39, 20.24], [4.22, 13.21, 20.43], [-0.32, 15.59, 20.36], [3.07, 14.83, 20.37], [2.8, 12.02, 20.65], [1.69, 13.69, 20.6], [1.05, 11.23, 20.64], [0.24, 8.47, 20.68], [3.5, 9.05, 21.52], [0.28, 14.17, 21.64], [3.48, 14.68, 22.61], [2.08, 9.39, 22.6], [2.76, 11.96, 22.48], [1.11, 11.09, 22.7], [0.6, 8.37, 22.48], [-0.35, 9.95, 22.67], [0.83, 15.58, 22.6], [0.27, 12.81, 22.84], [3.71, 13.08, 23.4], [4.36, 5.65, 42.73], [1.61, 10.33, 42.63], [4.02, 7.25, 42.11], [2.4, 8.1, 42.04], [-0.17, 7.9, 40.7], [4.02, 10.04, 40.51], [1.6, 7.52, 40.45], [2.08, 5.73, 40.21], [1.99, 8.38, 38.84], [4.18, 7.48, 38.51], [1.47, 10.15, 38.57], [-0.07, 5.28, 38.25], [2.49, 5.3, 36.93], [1.64, 7.55, 36.62], [4.04, 10.15, 36.62], [4.52, 8.37, 36.31], [4.64, 5.73, 34.99], [1.53, 10.19, 34.69], [4.15, 7.51, 34.68], [2.37, 7.94, 34.37], [-0.18, 7.94, 33.05], [4.08, 10.19, 32.74], [1.6, 7.51, 32.74], [2.08, 5.73, 32.43], [1.96, 8.37, 31.11], [4.2, 7.55, 30.81], [1.48, 10.15, 30.81], [-0.07, 5.3, 30.5], [2.49, 5.26, 29.16], [1.62, 7.51, 28.92], [3.96, 10.19, 28.85], [4.52, 8.42, 28.6], [4.66, 5.79, 27.27], [1.21, 10.03, 26.83], [4.13, 7.54, 27.03], [2.38, 7.94, 26.7], [-0.14, 8.17, 25.49], [3.57, 9.82, 24.5], [1.33, 7.18, 25.48], [1.54, 5.53, 24.94], [4.6, 0.37, 42.73], [1.85, 5.04, 42.63], [4.25, 1.97, 42.11], [2.64, 2.82, 42.04], [0.06, 2.62, 40.7], [4.25, 4.75, 40.51], [1.84, 2.24, 40.45], [2.31, 0.45, 40.21], [2.22, 3.09, 38.84], [4.42, 2.2, 38.51], [1.71, 4.87, 38.57], [0.16, -0.0, 38.25], [2.72, 0.02, 36.93], [1.88, 2.26, 36.62], [4.27, 4.87, 36.62], [4.75, 3.09, 36.31], [4.87, 0.44, 34.99], [1.76, 4.9, 34.69], [4.39, 2.23, 34.68], [2.61, 2.66, 34.37], [0.05, 2.66, 33.05], [4.32, 4.91, 32.74], [1.83, 2.23, 32.74], [2.31, 0.44, 32.43], [2.2, 3.09, 31.11], [4.44, 2.26, 30.81], [1.71, 4.87, 30.81], [0.17, 0.02, 30.5], [2.79, 0.09, 29.21], [2.0, 2.23, 28.86], [4.28, 4.87, 28.87], [4.94, 3.13, 28.54], [0.02, 0.43, 27.28], [1.56, 4.57, 27.05], [4.68, 2.18, 26.9], [3.0, 2.83, 26.5], [0.45, 2.64, 25.33], [4.2, 4.76, 25.05], [2.2, 2.07, 25.01], [2.84, 0.36, 24.8], [4.13, 10.94, 42.73], [1.38, 15.61, 42.63], [3.78, 12.54, 42.11], [2.17, 13.38, 42.04], [-0.41, 13.19, 40.7], [3.78, 15.32, 40.51], [1.37, 12.81, 40.45], [1.84, 11.01, 40.21], [1.75, 13.66, 38.84], [3.95, 12.77, 38.51], [1.24, 15.44, 38.57], [-0.31, 10.56, 38.25], [2.26, 10.58, 36.93], [1.41, 12.83, 36.62], [3.8, 15.44, 36.62], [4.28, 13.65, 36.31], [4.4, 11.01, 34.99], [1.29, 15.47, 34.69], [3.92, 12.79, 34.68], [2.14, 13.22, 34.37], [-0.42, 13.22, 33.05], [3.85, 15.47, 32.74], [1.36, 12.79, 32.74], [1.84, 11.01, 32.43], [1.73, 13.65, 31.11], [3.97, 12.83, 30.81], [1.24, 15.44, 30.81], [-0.3, 10.58, 30.5], [2.18, 10.54, 29.14], [1.23, 12.72, 28.91], [3.86, 15.43, 28.86], [4.06, 13.6, 28.54], [4.23, 11.04, 27.19], [1.66, 15.47, 26.9], [3.61, 12.76, 26.94], [1.8, 13.13, 26.72], [4.3, 13.28, 25.23], [0.18, 0.02, 24.58], [0.88, 12.54, 25.28], [1.38, 10.99, 24.66]], "largest_force_eV_per_A": 0.06}, "notes_on_the_results": {"warnings": ["Al₂O₃'s bare levels, and so the dipole, are those of its partly filled plane, and may be far from a real surface's. So may the line-up, where the crystals hardly bond."]}, "run_times": ["structure search with the learned potential PET-MAD and D3 (280 atoms): 823 s on 16 vCPUs (AMD EPYC).", "r²SCAN+rVV10 potentials and edges of a bulk crystal in our DFT code, 2 runs (8 to 10 atoms): 5 to 8 s each on 16 vCPUs (AMD EPYC).", "HSE06 band edges of a bulk crystal in our DFT code, 2 runs (8 to 10 atoms): 9 to 20 s each on 16 vCPUs (Intel Xeon).", "r²SCAN+rVV10 relaxation of a slab in our DFT code, 3 runs (120 to 280 atoms): 155 to 929 s each on 16 vCPUs (AMD EPYC).", "r²SCAN+rVV10 single point of a slab in our DFT code, 3 runs (120 to 280 atoms): 52 to 810 s each on 16 vCPUs (AMD EPYC, Intel Xeon)."]}